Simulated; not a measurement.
{"series": "Wet etching by HO₂⁻, as an oxidant, with no further water molecules: MH₂ with two M′H₃ groups, one of which leaves", "what_changes": "the elements M and M′", "about": "These values are gathered from the members' own records, and the series may have further members that aren't given here. A pair of members is compared in the methods that have both. The methods disagree on it if two put it in opposite orders, each by more than any stated margin, and it's otherwise too close to tell if one is within that margin. Signs are counted likewise. A percentage is null where the mean size is within the margin. Agreement between methods doesn't show that they're right.", "quantities": [{"quantity": "the free-energy barrier at 25 °C, in kJ/mol, as the largest rise from the separate reactants, their complex or an intermediate", "methods_and_checks": ["Each cluster is a free molecule, whose name gives the bond that breaks after a dash, or as atoms 1 and 2 of its SMILES, and one step's rate isn't a film's etch rate. The functionals' values are def2-TZVPD single points by PySCF 2.15.1, in SMD water unless another continuum is named, on B3LYP-D4's structures, which a learned potential proposed, and with B3LYP-D4's vibrations. Any CCSD(T) is Psi4 1.11's DLPNO, with MP2's correction to the basis limit and ωB97M-V's solvation. The separate reactants are the cluster alone, and the etchant with its waters, each at 1 mol/L but for water, which is pure. Every method's barrier is along the path whose top is the lowest found by ωB97M-V, though it may start from a minimum beside that path, and every method's highest free energy is on that same path, which needn't be the lowest by the other methods. These calculations missed their check against measurements. ωB97M-V's barriers are 13 kJ/mol (17%) off on average for molecules in water, and order 49 of 53 clearly different pairs rightly, but its differences are about as far off as the measured ones are large. Against films' etch rates it's 27 kJ/mol (30%) off for Si, Ge and their compounds, and 44 (54%) too low for metals' oxides. It orders only 24 of 35 clear pairs of films rightly, and wrongly makes nitride faster than silica in dilute HF, and Ge slower than Si in H₂O₂.", "The continuum alone hydrates a small ion too weakly, so with few waters the separate reactants lie too high, by tens of kJ/mol where there are none, and the levels above them are too low. The barrier can still be much higher, with so little water to carry a proton or hydrate the group that leaves.", "In our oxidations by peroxides, ωB97M-V is on average 14 kJ/mol (about 12% of the barrier) above CCSD(T) at 100 highest saddles whose O–O is over 1.7 Å, by up to 49, but on average level with it at 292 shorter ones. So a barrier with a long O–O is probably too high, and its choice between two mechanisms with unlike O–O lengths is unreliable.", "The products' complex is the lowest oxidised form that was found, which may lie further steps beyond the last saddle."], "members": [{"member": "SiH₂(SiH₃)–SiH₃", "note": "Oxidation in several steps.", "ωB97M-V": 30.4, "PBE0-D3(BJ)": 33.6, "LC-ωPBE-D3(BJ)": 45.4, "CCSD(T)": 31.4}, {"member": "SiH₂(GeH₃)–GeH₃", "note": "Oxidation in several steps. Its record lists a doubt.", "ωB97M-V": 34.0, "PBE0-D3(BJ)": 30.7, "r²SCAN-D4": 26.1, "LC-ωPBE-D3(BJ)": 43.7, "CCSD(T)": 31.4, "ωB97M-V in C-PCM": 34.0}, {"member": "GeH₂(SiH₃)–SiH₃", "note": "Oxidation in several steps.", "ωB97M-V": 35.1, "PBE0-D3(BJ)": 30.2, "r²SCAN-D4": 25.2, "LC-ωPBE-D3(BJ)": 43.8, "CCSD(T)": 29.8, "ωB97M-V in C-PCM": 38.1}, {"member": "GeH₂(GeH₃)–GeH₃", "note": "Oxidation in one step.", "ωB97M-V": 88.8, "PBE0-D3(BJ)": 73.4, "r²SCAN-D4": 44.7, "LC-ωPBE-D3(BJ)": 114.8, "ωB97M-V in C-PCM": 55.2}]}, {"quantity": "the path's highest free energy above the separate reactants at 25 °C, in kJ/mol", "methods_and_checks": ["Each cluster is a free molecule, whose name gives the bond that breaks after a dash, or as atoms 1 and 2 of its SMILES, and one step's rate isn't a film's etch rate. The functionals' values are def2-TZVPD single points by PySCF 2.15.1, in SMD water unless another continuum is named, on B3LYP-D4's structures, which a learned potential proposed, and with B3LYP-D4's vibrations. Any CCSD(T) is Psi4 1.11's DLPNO, with MP2's correction to the basis limit and ωB97M-V's solvation. The separate reactants are the cluster alone, and the etchant with its waters, each at 1 mol/L but for water, which is pure. Every method's barrier is along the path whose top is the lowest found by ωB97M-V, though it may start from a minimum beside that path, and every method's highest free energy is on that same path, which needn't be the lowest by the other methods. These calculations missed their check against measurements. ωB97M-V's barriers are 13 kJ/mol (17%) off on average for molecules in water, and order 49 of 53 clearly different pairs rightly, but its differences are about as far off as the measured ones are large. Against films' etch rates it's 27 kJ/mol (30%) off for Si, Ge and their compounds, and 44 (54%) too low for metals' oxides. It orders only 24 of 35 clear pairs of films rightly, and wrongly makes nitride faster than silica in dilute HF, and Ge slower than Si in H₂O₂.", "The continuum alone hydrates a small ion too weakly, so with few waters the separate reactants lie too high, by tens of kJ/mol where there are none, and the levels above them are too low. The barrier can still be much higher, with so little water to carry a proton or hydrate the group that leaves.", "In our oxidations by peroxides, ωB97M-V is on average 14 kJ/mol (about 12% of the barrier) above CCSD(T) at 100 highest saddles whose O–O is over 1.7 Å, by up to 49, but on average level with it at 292 shorter ones. So a barrier with a long O–O is probably too high, and its choice between two mechanisms with unlike O–O lengths is unreliable.", "The products' complex is the lowest oxidised form that was found, which may lie further steps beyond the last saddle."], "members": [{"member": "SiH₂(SiH₃)–SiH₃", "ωB97M-V": 28.6, "PBE0-D3(BJ)": 31.1, "r²SCAN-D4": 25.7, "LC-ωPBE-D3(BJ)": 44.4, "CCSD(T)": 31.1, "ωB97M-V in C-PCM": 27.9}, {"member": "SiH₂(GeH₃)–GeH₃", "ωB97M-V": 27.9, "PBE0-D3(BJ)": 30.7, "r²SCAN-D4": 26.1, "LC-ωPBE-D3(BJ)": 42.3, "CCSD(T)": 31.4, "ωB97M-V in C-PCM": 29.0}, {"member": "GeH₂(SiH₃)–SiH₃", "ωB97M-V": 27.0, "PBE0-D3(BJ)": 30.2, "r²SCAN-D4": 25.2, "LC-ωPBE-D3(BJ)": 36.7, "CCSD(T)": 29.8, "ωB97M-V in C-PCM": 29.6}, {"member": "GeH₂(GeH₃)–GeH₃", "ωB97M-V": 88.8, "PBE0-D3(BJ)": 73.4, "r²SCAN-D4": 44.7, "LC-ωPBE-D3(BJ)": 114.8, "ωB97M-V in C-PCM": 55.2}], "agreement": {"margin": 4.0, "all methods": {"on_each_member's_sign": {"agree": 4, "disagree": 0}, "on_each_pair's_order": {"agree": 3, "disagree": 0, "too_close_to_tell": 3}}, "PBE0-D3(BJ) against ωB97M-V": {"on_each_member's_sign": {"agree": 4, "disagree": 0}, "on_each_pair's_order": {"agree": 3, "disagree": 0, "too_close_to_tell": 3}, "mean_difference": -1.72, "mean_absolute_difference_as_percent_of_the_mean_size": 13.9, "mean_absolute_difference_in_changes_between_members_as_percent_of_their_mean_size": 30.1}, "r²SCAN-D4 against ωB97M-V": {"on_each_member's_sign": {"agree": 4, "disagree": 0}, "on_each_pair's_order": {"agree": 3, "disagree": 0, "too_close_to_tell": 3}, "mean_difference": -12.6, "mean_absolute_difference_as_percent_of_the_mean_size": 29.4, "mean_absolute_difference_in_changes_between_members_as_percent_of_their_mean_size": 68.8}, "LC-ωPBE-D3(BJ) against ωB97M-V": {"on_each_member's_sign": {"agree": 4, "disagree": 0}, "on_each_pair's_order": {"agree": 3, "disagree": 0, "too_close_to_tell": 3}, "mean_difference": 16.5, "mean_absolute_difference_as_percent_of_the_mean_size": 38.2, "mean_absolute_difference_in_changes_between_members_as_percent_of_their_mean_size": 27.0}, "ωB97M-V in C-PCM against ωB97M-V": {"on_each_member's_sign": {"agree": 4, "disagree": 0}, "on_each_pair's_order": {"agree": 3, "disagree": 0, "too_close_to_tell": 3}, "mean_difference": -7.65, "mean_absolute_difference_as_percent_of_the_mean_size": 22.1, "mean_absolute_difference_in_changes_between_members_as_percent_of_their_mean_size": 59.3}, "CCSD(T) against ωB97M-V": {"on_each_member's_sign": {"agree": 3, "disagree": 0}, "on_each_pair's_order": {"agree": 0, "disagree": 0, "too_close_to_tell": 3}, "mean_difference": 2.93, "mean_absolute_difference_as_percent_of_the_mean_size": 10.5, "mean_absolute_difference_in_changes_between_members_as_percent_of_their_mean_size": null}}}]}